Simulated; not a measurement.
{"property": "nucleation of a metal on a surface: a small cluster", "metal": "Rh", "atoms": 2, "substrate": "Si(100)-(2×1), with one OH and one H on each dimer, and every OH on the same side of the row", "series": ["Rh clusters on Si(100)-(2×1), with one OH and one H on each dimer, and every OH on the same side of the row, by the number of atoms", "Clusters of 2 atoms on Si(100)-(2×1), with one OH and one H on each dimer, and every OH on the same side of the row, by the metal", "Clusters of 2 Rh atoms, by the substrate"], "slab": "The slab was cut from the bulk crystal, with 7 atomic layers and an H-capped back. The lowest 2 layers and their H are held. Its cell has 84 atoms.", "method": "Plane-wave PAW DFT, with a dipole correction, a 2×2 k-mesh shifted off Γ and 0.03 eV of Gaussian smearing, from which the energies are extrapolated to none. r²SCAN+rVV10 (cutoff 570 eV) chose the structures. PBEsol (510 eV) and rev-vdW-DF2 (510 eV) relaxed those again wherever they give a value, with no wider search. All are on r²SCAN+rVV10's lattice. HSE06+D3(BJ) (510 eV) gives single points on r²SCAN+rVV10's structures. In the DFT code each final energy had a search for lower electronic states with collinear spins, which doesn't try every magnetic order. There is no spin–orbit, zero-point or thermal term, and no vibrations were calculated. The free atom is in each method's lowest state, which needn't be the real atom's.", "search": "The learned potentials PET-MAD-S v1.6.0 and PET-OMat-S v1.0.0 (with D3) and a third one relaxed 430 random, grown and altered starts, and any that split or came within 4.3 Å of its periodic image was dropped. r²SCAN+rVV10 at 450 eV on a 1×1 k-mesh shifted off Γ began to relax 8 of their low structures, and went on with 1, of which 1 had the full settings. A potential also chose some of the relaxations' steps, but every structure here ends on DFT's own forces (at most 0.06 eV/Å, or 0.08 in the other relaxed methods).", "definitions": "On the learned potentials most of this metal's clusters break bonds of this surface, so flat and heaped ones aren't compared. The energies are of the lowest structure that was met by relaxing clusters onto the surface, and include any reaction, so the binding against free atoms is only a lower bound. A positive binding is a gain.", "known_errors": "This method missed our own marks against measurements. In r²SCAN+rVV10, dimers' binding on metals had a median error of 47% (0.09 eV; always guessing the measured median gives 34%), too strong in 6 of 14, with the right sign in 10 of 11 changes over 0.1 eV. Lone atoms' binding, nearly all on metals, had a median error of 26% (0.53 eV; always guessing the measured median gives 15%), too strong in 21 of 26, with the right sign in 48 of 62 changes over 0.1 eV. Whether the flat cluster of six is the lower gave the observed wetting in 50 of 59 pairs, and wrongly said 'wets' in 9 and 'does not wet' in 0, while guessing that metals alone are wetted gets 50. No nitride, silica or passivated face was among these. A search of twice the effort from another seed, on 5 random pairs of this sort, ended over 0.1 eV lower for 3 of 10 structures and as much higher for 1 (by at most 0.6 eV, or 4% of that one's binding against free atoms).", "doubts": ["Some of these results are doubtful; see the notes after them."], "energies_eV": {"binding per atom, against lone adatoms": {"r²SCAN+rVV10": 0.18, "PBEsol": 0.13, "rev-vdW-DF2": 0.19, "HSE06+D3(BJ)": 0.28}, "energy per atom over the bulk metal": {"r²SCAN+rVV10": 0.66, "PBEsol": 0.42, "rev-vdW-DF2": 0.71}, "binding per atom, against free atoms": {"r²SCAN+rVV10": 5.13, "PBEsol": 6.26, "rev-vdW-DF2": 5.4, "HSE06+D3(BJ)": 4.73}}, "agreement_on_the_sign": {"binding per atom, against lone adatoms": "all 4 methods agree"}, "structures_in_r²SCAN+rVV10": {"surface_cell_ang": [[10.87, 0.0], [0.0, 10.87]], "lowest": {"shape": "a line", "raised_atoms": 0, "distances_between_neighbours_ang": [3.2], "each_atom's_nearest_in_the_slab_ang": ["Si 2.24, Si 2.48, Si 2.49, Si 2.50, Si 2.52", "Si 2.24, Si 2.47, Si 2.49, Si 2.50, Si 2.52"], "heights_over_the_clean_slab's_highest_atom_but_H_ang": [-3.04, -3.04], "largest_move_of_a_slab_atom_but_H_ang": 0.6, "bader_charge_e": -1.67, "atoms'_Hirshfeld_moments_muB": [0.0, 0.0], "moment_of_the_cell_muB": 0.0, "highest_filled_and_lowest_empty_level_on_the_mesh_from_the_vacuum_eV": [-4.54, -3.93], "binding_within_the_cluster_lifted_off_and_frozen_eV": 1.12, "binding_of_that_frozen_cluster_to_the_slab_eV": 9.14, "distance_to_its_periodic_image_ang": 8.9, "atoms_from_its_middle_ang": ["Rh 1.13 1.13 0.00", "Rh -1.13 -1.13 0.00"], "nearest_slab_atoms_ang": ["Si 0.01 -0.01 -1.57", "Si -1.30 1.30 0.40", "Si 1.31 -1.32 0.43", "Si 2.78 2.78 -0.89", "Si -2.78 -2.78 -0.88", "Si 1.49 1.49 -2.47", "Si -1.49 -1.49 -2.47", "Si -3.16 0.44 1.59", "Si -0.44 3.16 1.59", "Si 3.17 -0.46 1.62", "Si 0.44 -3.19 1.61", "Si 4.17 1.29 0.35", "Si 1.31 4.17 0.36", "Si -4.18 -1.31 0.36", "Si -1.30 -4.18 0.35"]}}, "states_in_HSE06+D3(BJ)": {"lowest": {"moment_of_the_cell_muB": 0.0, "highest_filled_and_lowest_empty_level_on_the_mesh_from_the_vacuum_eV": [-4.81, -3.79]}, "clean slab": {"band_edges_from_the_vacuum_on_a_2x2_mesh_through_Gamma_eV": [-5.15, -3.41]}}, "lone_adatom": {"binding_against_the_free_atom_eV": {"r²SCAN+rVV10": 4.95, "PBEsol": 6.13, "rev-vdW-DF2": 5.21, "HSE06+D3(BJ)": 4.46}, "in_r²SCAN+rVV10": {"each_atom's_nearest_in_the_slab_ang": ["Si 2.29, Si 2.34, Si 2.36, Si 2.47, Si 2.47"], "heights_over_the_clean_slab's_highest_atom_but_H_ang": [-2.85], "largest_move_of_a_slab_atom_but_H_ang": 0.58, "bader_charge_e": -0.91, "atoms'_Hirshfeld_moments_muB": [0.0], "moment_of_the_cell_muB": 0.0, "work_function_eV": 4.4}}, "free_atom's_unpaired_electrons": {"r²SCAN+rVV10": 3.0, "PBEsol": 3.0, "rev-vdW-DF2": 3.0, "HSE06+D3(BJ)": 3.0}, "bulk_metal_cohesive_energy_eV": {"r²SCAN+rVV10": 5.79, "PBEsol": 6.67, "rev-vdW-DF2": 6.11}, "clean_slab_in_r²SCAN+rVV10": {"band_edges_from_the_vacuum_on_a_2x2_mesh_through_Gamma_eV": [-4.86, -3.55]}, "notes_on_the_results": {"doubts": ["Under the lone adatom, a slab atom over 4.5 Å away moved by 1.7 Å, so its energy may include a change of the surface itself.", "The lone adatom lies 2.9 Å below the slab's highest atom but H, and so in the surface or a hollow of it.", "An atom of the lowest cluster lies 3.0 Å below the slab's highest atom but H, and so in the surface or a hollow of it.", "The cluster that the energies use lies wholly beneath the slab's top layer, so they say nothing of how the metal binds to this surface or wets it.", "On the learned potentials, bonds of the slab parted under 100% of the clusters of four that were let down on it. Such structures are many, so a lower one may well have been missed, for the lone adatom too."]}, "run_times": ["relaxations with a learned potential, and not DFT, 3 runs (85 to 86 atoms): 13 to 25 s each on one shared H100.", "search for a cluster's structures on the learned potential PET-MAD-S v1.6.0, 2 runs (85 to 86 atoms): 313 to 1,362 s each on 8 vCPUs (AMD EPYC, Intel Xeon).", "search for a cluster's structures on the learned potential PET-OMat-S v1.0.0, 2 runs (85 to 86 atoms): 543 to 975 s each on 8 vCPUs (Intel Xeon).", "r²SCAN+rVV10 points of a first look at a cluster, in the DFT code, 8 runs (85 to 86 atoms): 90 to 274 s each on 8 vCPUs (AMD EPYC, AMD EPYC 9755, Intel Xeon).", "r²SCAN+rVV10 points of a first look at a cluster (first steps chosen on PET-MAD-S v1.6.0, corrected to them), in the DFT code, 3 runs (85 to 86 atoms): 102 to 311 s each on 8 vCPUs (AMD EPYC, Intel Xeon).", "r²SCAN+rVV10 points of a first look at a cluster (first steps chosen on PET-OMat-S v1.0.0, corrected to them), in the DFT code, 5 runs (85 to 86 atoms): 154 to 408 s each on 8 vCPUs (AMD EPYC 9755, Intel Xeon).", "r²SCAN+rVV10 points that relax a cluster, in the DFT code (86 atoms): 32 s on 8 vCPUs (AMD EPYC 9755).", "r²SCAN+rVV10 points that relax a cluster, with the search for lower states, in the DFT code (86 atoms): 389 s on 16 vCPUs (Intel Xeon).", "PBEsol points that relax a cluster, with the search for lower states, in the DFT code (86 atoms): 113 s on 16 vCPUs (AMD EPYC 9755).", "rev-vdW-DF2 points that relax a cluster, with the search for lower states, in the DFT code (86 atoms): 102 s on 16 vCPUs (AMD EPYC).", "HSE06+D3(BJ) single point of a cluster on its slab, with the search for lower states, in the DFT code, 2 runs (85 to 86 atoms): 38 to 67 s each on one H100.", "r²SCAN+rVV10 single points of a cluster lifted off its slab, with the search for lower states, in the DFT code (2 atoms): 1,406 s on 8 vCPUs (Intel Xeon).", "r²SCAN+rVV10 relaxation of a clean slab (84 atoms): 147 s on 16 vCPUs (Intel Xeon).", "test of whether clusters break a slab's bonds, on the learned potential PET-MAD-S v1.6.0 (88 atoms): 247 s on 4 vCPUs (Intel Xeon).", "test of whether clusters break a slab's bonds, on the learned potential PET-OMat-S v1.0.0 (88 atoms): 171 s on 4 vCPUs (Intel Xeon).", "drawing of a cluster's random starts, 5 runs (85 to 87 atoms): 2 to 4 s each on 4 vCPUs (Intel Xeon).", "r²SCAN+rVV10 points that relax a cluster (first steps chosen on PET-MAD-S v1.6.0, corrected to them), in the DFT code (85 atoms): 64 s on 8 vCPUs (Intel Xeon).", "r²SCAN+rVV10 points that relax a cluster (first steps chosen on PET-OMat-S v1.0.0, corrected to them), in the DFT code, 2 runs (85 atoms): 51 to 185 s each on 8 vCPUs (AMD EPYC 9755).", "r²SCAN+rVV10 points that relax a cluster, with the search for lower states (first steps chosen on PET-MAD-S v1.6.0, corrected to them), in the DFT code (85 atoms): 450 s on 16 vCPUs (AMD EPYC 9755).", "r²SCAN+rVV10 points that relax a cluster, with the search for lower states (first steps chosen on PET-OMat-S v1.0.0, corrected to them), in the DFT code (85 atoms): 937 s on 16 vCPUs (Intel Xeon 6975P-C).", "PBEsol relaxation of a clean slab, 2 runs (84 atoms): 34 to 53 s each on 16 vCPUs (AMD EPYC, Intel Xeon Platinum 8488C).", "PBEsol points that relax a cluster, with the search for lower states (first steps chosen on PET-OMat-S v1.0.0, corrected to them), in the DFT code (85 atoms): 133 s on 16 vCPUs (Intel Xeon Platinum 8488C).", "rev-vdW-DF2 relaxation of a clean slab, 2 runs (84 atoms): 42 to 206 s each on 16 vCPUs (AMD EPYC, Intel Xeon 6975P-C).", "rev-vdW-DF2 points that relax a cluster, with the search for lower states (first steps chosen on PET-OMat-S v1.0.0, corrected to them), in the DFT code (85 atoms): 104 s on 16 vCPUs (AMD EPYC).", "r²SCAN+rVV10 single point of a clean slab, with the search for lower states, in the DFT code (84 atoms): 63 s on 16 vCPUs (AMD EPYC).", "r²SCAN+rVV10 states of a free atom in the DFT code (1 atoms): 56 s on 8 vCPUs (AMD EPYC).", "r²SCAN+rVV10 relaxation of a bulk metal in the DFT code (1 atoms): 12 s on 8 vCPUs (AMD EPYC).", "r²SCAN+rVV10 single point of a clean slab, for its band edges, in the DFT code (84 atoms): 10 s on 32 vCPUs (AMD EPYC).", "PBEsol single point of a clean slab, with the search for lower states, in the DFT code (84 atoms): 29 s on 16 vCPUs (AMD EPYC).", "PBEsol states of a free atom in the DFT code (1 atoms): 18 s on 8 vCPUs (AMD EPYC).", "PBEsol relaxation of a bulk metal in the DFT code (1 atoms): 8 s on 8 vCPUs (AMD EPYC).", "rev-vdW-DF2 single point of a clean slab, with the search for lower states, in the DFT code (84 atoms): 103 s on 16 vCPUs (AMD EPYC 9755).", "rev-vdW-DF2 states of a free atom in the DFT code (1 atoms): 38 s on 8 vCPUs (AMD EPYC).", "rev-vdW-DF2 relaxation of a bulk metal in the DFT code (1 atoms): 8 s on 8 vCPUs (AMD EPYC).", "HSE06+D3(BJ) single point of a clean slab, with the search for lower states, in the DFT code (84 atoms): 336 s on 32 vCPUs (AMD EPYC).", "HSE06+D3(BJ) states of a free atom in the DFT code (1 atoms): 57 s on 8 vCPUs (AMD EPYC).", "HSE06+D3(BJ) single point of a clean slab, for its band edges, in the DFT code (84 atoms): 23 s on 32 vCPUs (AMD EPYC)."]}